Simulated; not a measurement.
{"material": "I4/mmm MoSi₂(001) on C2/c SrSiO₃(11-1)", "family": "metals on semiconductors and insulators", "design": {"substrate": "SrSiO3", "film": "MoSi2", "fit": 1}, "method": "One abrupt interface between two stoichiometric slabs in vacuum, at 0 K, with the film strained to the substrate. Indices are on the axes of each space group's standard setting. Each crystal was relaxed beforehand in r²SCAN+rVV10 in VASP. The learned potential PET-MAD ranked its faces and endings, and with D3 chose the arrangement, and but for magnetic metals and some other magnets set the film's thinning and inner displacements and each slab's far face, which DFT holds as they are. r²SCAN+rVV10 in our DFT code (PAW, 480 eV, dipole correction) relaxed up to 6 Å on each side of the interface, and the same atoms of each slab alone, for up to three pairs of endings. The values are those of the pair with the highest work of separation less the cost of its two cuts, which is the potential's less what the bare slabs gain in DFT. Band edges are those of the unstrained bulk crystals in HSE06, plus any spin–orbit shift from r²SCAN in VASP, lined up by the atoms' potentials in each slab's middle, and followed to the interface along any field there.", "check_against_measurements": {"summary": "The barriers were compared with published measurements on 249 pairs, whatever face was measured and with a pair's two barriers related by its measured gap, and were 0.45 eV off for electrons and 0.53 for holes (root mean square), with the largest misses on wide gaps. Their differences between two substrates under one metal beat predicting none, though for electrons only narrowly without the gaps of over 5 eV, but those between two metals on one substrate didn't: they were 0.44 eV off against 0.38, though 70% of those measured at 0.2 eV or more had the right sign. The works were compared with those of 62 pairs, mostly from liquid drops on ceramics or glass and then raised by 28% (the median by which the solid metals' calculated surface energies exceed their liquids' measured surface tensions), and were 0.76 J/m² too high on average, most of all on nitrides, SiC and diamond, and their differences were worse than predicting none (1.04 against 0.54 J/m²). The dipole is unchecked. Where two metals' barriers were calculated to differ by 0.65 eV or more, the measured difference was typically a third of that, so a ranking of metals is the calculation's, and may not hold in real contacts. The 25 electron barriers that were calculated at 0.6 eV or less, with 1.5 eV or more for holes, were 0.5 eV too low on average. About a fifth of the library was added after this comparison: most of its magnets, ordered alloys and semimetals, every crystal of over 24 atoms, and those with Pr, Nd or a noble gas. Eleven electron barriers with those metals, seven of them Cr's, were then 0.77 eV off, or 0.43 without Cr on BN, which was 2.2 eV too low. Three more were stopped unfinished.", "properties": {"electron barrier": {"bar": "missed, with an error in a change of substrate of 0.63 eV, against a bar of 0.40 and 1.31 for predicting no change", "least_change_taken_as_resolved": "0.65 eV"}, "hole barrier": {"bar": "missed, with an error in a change of substrate of 0.80 eV, against a bar of 0.40 and 1.71 for predicting no change", "least_change_taken_as_resolved": "0.8 eV"}}, "failed": {"a barrier's change between two metals on one substrate": "an error of 0.44 eV, against a bar of 0.40 and 0.38 for predicting no change", "work of separation": "an error in a change of 1.04 J/m², against a bar of 0.45 and 0.54 for predicting no change"}}, "known_limit": "Against measurements of liquid metals on crystals with a gap, this method's works of separation did worse than predicting no change. They are those of ideal, clean faces, and can be many times the measured ones, above all on diamond, SiC and nitrides.", "warnings": ["Only those faces of SrSiO₃ that have small cells were tried, so it may have one of lower energy.", "Nothing tests how far the two crystals would react in time, or whether this interface could be grown. Other faces, endings or oxygen contents can give very different values."], "caution": "Some of these results are doubtful; see the notes after them.", "substrate": {"formula": "SrSiO3", "space_group": "C2/c", "lattice_lengths_A": [12.29, 7.119, 10.878], "face": "(11-1)", "cells_in_the_ending": 1, "outer_planes_before_relaxing": "O, SiO₂ at 1.2 Å, Sr₂ at 1.6 Å, O₂ at 2.0 Å (the cut goes through a plane of SrSiO₃, and leaves it partly filled, with SrSiO₂)", "on_the_relaxed_bare_face": "each element's outermost atom lies at a depth of 0.0 Å for O, 0.9 Å for Si and 1.5 Å for Sr", "hse06_gap_eV": 6.46, "r2scan_rvv10_gap_without_spin_orbit_coupling_eV": 5.24, "spin_orbit_coupling_included": true, "bare_ionisation_energy_eV": 8.0, "bare_electron_affinity_eV": 1.54}, "film": {"formula": "MoSi2", "space_group": "I4/mmm", "lattice_lengths_A": [3.198, 3.198, 7.817], "face": "(001)", "cells_in_the_ending": 1, "outer_planes_before_relaxing": "Si, Mo at 1.3 Å, Si at 2.6 Å", "on_the_relaxed_bare_face": "each element's outermost atom lies at a depth of 0.0 Å for Si and 1.2 Å for Mo", "note": "The lattice lengths are the unstrained crystal's, and the bare levels the strained film's.", "bare_work_function_eV": 4.6}, "fit": "15 cells of MoSi₂(001) on 2 of SrSiO₃(11-1), with [120] along [1-10], in 155.4 Å² and 375 atoms; the film is strained by +2.1% and −0.7% in the plane and +0.1% along its normal", "values": {"electron_barrier_eV": 1.55, "hole_barrier_eV": 4.9, "work_of_separation_J_per_m2": 0.86, "shortest_distance_across_A": 1.73, "interface_dipole_eV": 1.5}, "standard_errors": {}, "definitions": {"electron_barrier_eV": "The substrate's conduction edge less the Fermi level.", "hole_barrier_eV": "The Fermi level less the substrate's valence edge.", "work_of_separation_J_per_m2": "The energy to part the interface into two relaxed slabs, with the film still strained.", "shortest_distance_across_A": "The shortest distance between an atom of the substrate and one of the film.", "interface_dipole_eV": "How far joining raises the film's levels against the substrate's, from where a common vacuum level puts them."}, "search": ["the learned potential PET-MAD, with D3's dispersion, relaxed 32 placings, and has a work of separation of 0.93 J/m² for this one", "SrSiO₃ ends, before relaxing and in one cell of its face, in O, SiO₂ at 1.2 Å, Sr₂ at 1.6 Å, O₂ at 2.0 Å (the cut goes through a plane of SrSiO₃, and leaves it partly filled, with SrSiO₂)", "MoSi₂ ends, before relaxing and in one cell of its face, in Si, Mo at 1.3 Å, Si at 2.6 Å"], "other_endings": [], "bonding": "shortest distance across 1.73 Å (Si–O, the film's atom first); contacts within 1.17 times their covalent radii and 0.7 Å of both atoms' shortest: Si–O 2.6 per nm² at 1.73–1.79 Å, Si–Sr 4.5 per nm² at 3.18–3.56 Å, Mo–Sr 1.3 per nm² at 3.81–3.97 Å", "structure": {"cell_A": [[7.102, 0.0, 0.0], [-0.164, 21.884, 0.0], [0.0, 0.0, 50.4]], "symbols": "O O Si O Sr Sr O O O Si O Si O O Sr Sr O O Si O Si O O O Sr Sr O O Si O O Si O O Sr Sr O O O Si O Si O O Sr Sr O O Si O Si O O O Sr Sr O O Si O O Si O O Sr Sr O O O Si O Si O O Sr Sr O O Si O Si O O O Sr Sr O O Si O O Si O O Sr Sr O O O Si O Si O O Sr Sr O O Si O Si O O O Sr Sr O Si O O O O Si O Sr Sr O O O Si O Si O O Sr Sr O O Si O Si O O O Sr Sr O O Si O O Si O O Sr Sr O O O Si O Si O O Sr Sr O O Si O Si O O O Sr Sr O O Si O O Si O O Sr Sr O O O Si O Si O O Sr Sr O O Si O Si O O O Sr Sr O O Si O O Si O O Sr Sr O O O Si O Si O O Sr Sr O O Si O Si O O O Sr Sr O Si O O Si Mo Si Si Mo Si Si Mo Si Si Mo Si Si Mo Si Si Mo Si Si Mo Si Si Mo Si Si Mo Si Si Mo Si Si Mo Si Si Mo Si Si Mo Si Si Mo Si Si Mo Si Si Mo Si Si Mo Si Si Mo Si Si Mo Si Si Mo Si Si Mo Si Si Mo Si Si Mo Si Si Mo Si Si Mo Si Si Mo Si Si Mo Si Si Mo Si Si Mo Si Si Mo Si Si Mo Si Si Mo Si Si Mo Si Si Mo Si Si Mo Si Si Mo Si Si Mo Si Si Mo Si Si Mo Si Si Mo Si Si Mo Si Si Mo Si Si Mo Si Si Mo Si Si Mo Si", "substrate_atoms": 240, "positions_from_the_learned_potential_A": [[2.87, 5.19, 7.48], [3.14, 7.92, 8.38], [3.39, 6.34, 8.41], [5.06, 6.26, 8.65], [5.39, 8.81, 9.01], [1.75, 3.68, 8.95], [0.52, 9.97, 9.25], [6.81, 4.49, 9.62], [2.73, 5.9, 9.93], [6.01, 5.82, 9.91], [0.78, 1.71, 10.14], [0.36, 0.18, 10.3], [6.7, 7.19, 10.41], [5.79, 0.22, 10.53], [1.84, 8.24, 10.6], [5.51, 2.8, 10.93], [5.0, 5.37, 11.17], [4.09, 9.21, 11.19], [3.35, 5.26, 11.31], [3.05, 3.68, 11.25], [4.75, 10.55, 11.77], [0.93, 10.63, 11.76], [4.06, 0.87, 12.33], [2.96, 6.24, 12.5], [1.94, 1.97, 12.68], [5.39, 7.4, 12.81], [5.78, 10.07, 12.99], [6.55, 2.96, 13.03], [0.34, 10.01, 13.2], [0.72, 8.47, 13.27], [6.49, 5.61, 14.06], [6.87, 4.06, 14.13], [0.76, 0.15, 14.33], [1.43, 4.02, 14.35], [1.82, 6.66, 14.56], [5.35, 1.15, 14.65], [4.26, 7.72, 14.94], [3.2, 2.25, 15.07], [6.24, 3.5, 15.56], [2.45, 3.55, 15.59], [4.22, 10.34, 16.0], [3.87, 8.79, 16.06], [3.14, 4.88, 16.13], [2.21, 8.69, 16.25], [5.37, 5.86, 16.53], [1.86, 0.39, 16.53], [1.43, 3.02, 16.8], [0.5, 6.83, 16.92], [6.87, 2.93, 17.0], [6.52, 1.38, 17.06], [1.19, 8.16, 17.46], [4.51, 8.21, 17.49], [0.44, 9.46, 17.99], [6.48, 4.0, 18.11], [5.39, 10.57, 18.4], [1.82, 5.06, 18.5], [2.21, 7.7, 18.71], [2.97, 0.62, 18.72], [3.87, 7.65, 18.93], [4.25, 6.1, 19.0], [2.92, 3.27, 19.76], [3.31, 1.72, 19.83], [4.21, 8.75, 20.03], [4.96, 1.67, 20.05], [5.35, 4.31, 20.25], [1.7, 9.75, 20.35], [0.69, 5.37, 20.64], [6.65, 10.85, 20.76], [2.67, 1.16, 21.26], [5.98, 1.21, 21.29], [0.65, 8.0, 21.7], [0.3, 6.44, 21.75], [6.67, 2.54, 21.83], [5.75, 6.35, 21.95], [1.8, 3.51, 22.22], [5.31, 8.99, 22.22], [4.96, 0.68, 22.5], [4.03, 4.49, 22.62], [3.3, 0.58, 22.7], [2.87, 9.97, 22.75], [4.73, 5.82, 23.16], [0.94, 5.87, 23.19], [3.97, 7.12, 23.69], [2.92, 1.66, 23.81], [1.82, 8.22, 24.1], [5.35, 2.71, 24.2], [5.74, 5.35, 24.4], [6.42, 9.22, 24.42], [0.3, 5.31, 24.62], [0.68, 3.76, 24.69], [6.46, 0.91, 25.49], [6.77, 10.26, 25.56], [0.62, 6.45, 25.69], [1.32, 10.22, 25.84], [1.77, 1.92, 25.87], [5.18, 7.28, 26.15], [4.26, 3.09, 26.44], [3.08, 8.47, 26.61], [6.12, 9.63, 26.98], [2.31, 9.78, 27.11], [3.96, 5.62, 27.74], [3.65, 4.07, 27.53], [3.02, 0.15, 27.67], [1.99, 4.01, 27.31], [5.26, 1.19, 27.85], [1.6, 6.63, 27.82], [1.31, 9.24, 28.34], [0.46, 2.12, 28.33], [6.73, 9.2, 28.48], [6.39, 7.66, 28.64], [0.74, 3.7, 28.38], [3.85, 3.26, 29.01], [6.7, 4.74, 28.14], [6.36, 10.37, 29.47], [5.57, 5.84, 29.9], [1.42, 0.41, 29.84], [1.48, 4.21, 29.79], [2.89, 3.6, 30.31], [2.59, 2.2, 31.08], [3.66, 4.76, 31.12], [2.78, 16.13, 7.48], [3.06, 18.86, 8.38], [3.31, 17.28, 8.41], [4.98, 17.2, 8.65], [5.31, 19.75, 9.01], [1.67, 14.62, 8.95], [0.43, 20.91, 9.25], [6.73, 15.43, 9.62], [2.64, 16.84, 9.93], [5.93, 16.77, 9.91], [0.7, 12.65, 10.14], [0.28, 11.12, 10.3], [6.62, 18.13, 10.41], [5.7, 11.16, 10.53], [1.76, 19.19, 10.6], [5.43, 13.74, 10.93], [4.92, 16.31, 11.17], [4.01, 20.16, 11.19], [3.27, 16.2, 11.31], [2.97, 14.62, 11.25], [4.67, 21.49, 11.77], [0.85, 21.57, 11.76], [3.98, 11.82, 12.33], [2.88, 17.18, 12.5], [1.86, 12.92, 12.68], [5.31, 18.34, 12.81], [5.7, 21.01, 12.99], [6.47, 13.9, 13.03], [0.26, 20.95, 13.2], [0.64, 19.41, 13.27], [6.41, 16.55, 14.06], [6.79, 15.01, 14.13], [0.67, 11.09, 14.33], [1.35, 14.96, 14.35], [1.74, 17.6, 14.56], [5.27, 12.09, 14.65], [4.17, 18.66, 14.94], [3.12, 13.19, 15.07], [6.15, 14.44, 15.56], [2.36, 14.49, 15.59], [4.13, 21.28, 16.0], [3.79, 19.73, 16.06], [3.06, 15.82, 16.13], [2.13, 19.63, 16.25], [5.29, 16.8, 16.53], [1.78, 11.33, 16.53], [1.34, 13.97, 16.8], [0.42, 17.78, 16.92], [6.79, 13.87, 17.0], [6.44, 12.32, 17.06], [1.11, 19.11, 17.46], [4.42, 19.16, 17.49], [0.35, 20.41, 17.99], [6.4, 14.94, 18.11], [5.31, 21.51, 18.4], [1.74, 16.0, 18.5], [2.13, 18.64, 18.71], [2.88, 11.57, 18.72], [3.79, 18.59, 18.93], [4.17, 17.05, 19.0], [2.84, 14.21, 19.76], [3.22, 12.66, 19.83], [4.12, 19.69, 20.03], [4.88, 12.62, 20.05], [5.27, 15.26, 20.25], [1.62, 20.69, 20.35], [0.61, 16.31, 20.64], [6.57, 21.79, 20.76], [2.58, 12.1, 21.26], [5.9, 12.15, 21.29], [0.57, 18.94, 21.7], [0.22, 17.39, 21.75], [6.59, 13.48, 21.83], [5.67, 17.29, 21.95], [1.72, 14.46, 22.22], [5.23, 19.93, 22.22], [4.88, 11.62, 22.5], [3.95, 15.43, 22.62], [3.22, 11.53, 22.7], [2.79, 20.92, 22.75], [4.65, 16.76, 23.16], [0.86, 16.81, 23.19], [3.89, 18.06, 23.69], [2.83, 12.6, 23.81], [1.74, 19.17, 24.1], [5.27, 13.66, 24.2], [5.66, 16.3, 24.4], [6.34, 20.16, 24.42], [0.22, 16.25, 24.62], [0.6, 14.7, 24.69], [6.39, 11.82, 25.55], [6.66, 21.24, 25.53], [0.53, 17.35, 25.74], [1.21, 21.17, 25.82], [1.71, 12.89, 25.93], [5.09, 18.28, 26.07], [4.16, 14.05, 26.32], [2.95, 19.4, 26.6], [5.96, 20.66, 26.93], [2.19, 20.71, 27.09], [4.06, 16.51, 27.73], [3.72, 14.95, 27.54], [2.98, 11.13, 27.66], [2.06, 14.88, 27.63], [5.3, 12.03, 27.85], [1.54, 17.53, 27.85], [1.14, 20.19, 28.29], [0.38, 13.09, 28.54], [6.56, 20.17, 28.39], [6.22, 18.62, 28.46], [1.04, 14.51, 28.9], [4.26, 14.06, 28.87], [0.21, 15.83, 29.14], [6.16, 21.31, 29.41], [5.41, 16.93, 29.9], [1.44, 11.35, 30.03], [2.07, 14.28, 30.19], [3.64, 13.94, 30.38], [3.69, 12.43, 30.98], [4.6, 14.98, 31.16], [5.06, 7.83, 42.92], [2.94, 7.1, 41.69], [5.06, 7.83, 40.43], [0.09, 8.57, 39.13], [5.06, 7.84, 37.86], [2.94, 7.11, 36.57], [5.07, 7.83, 35.25], [2.95, 7.1, 34.01], [5.06, 7.83, 32.71], [6.46, 10.75, 42.92], [4.34, 10.02, 41.69], [6.46, 10.75, 40.43], [1.48, 11.48, 39.13], [6.46, 10.75, 37.86], [4.33, 10.02, 36.57], [6.46, 10.73, 35.28], [4.33, 10.03, 34.0], [6.43, 10.75, 32.8], [2.21, 9.29, 42.92], [0.08, 8.56, 41.69], [2.21, 9.29, 40.43], [4.34, 10.02, 39.13], [2.21, 9.29, 37.86], [0.09, 8.56, 36.57], [2.2, 9.3, 35.24], [0.08, 8.56, 33.99], [2.22, 9.29, 32.69], [5.01, 15.13, 42.92], [2.88, 14.4, 41.69], [5.01, 15.13, 40.43], [0.03, 15.86, 39.13], [5.01, 15.13, 37.86], [2.88, 14.4, 36.59], [5.0, 15.13, 35.33], [2.84, 14.39, 34.08], [4.92, 15.06, 32.84], [0.76, 13.67, 42.92], [5.73, 12.94, 41.69], [0.76, 13.67, 40.43], [2.88, 14.4, 39.13], [0.76, 13.67, 37.86], [5.72, 12.94, 36.58], [0.74, 13.67, 35.3], [5.72, 12.93, 34.05], [0.73, 13.69, 32.82], [3.61, 12.21, 42.92], [1.48, 11.48, 41.69], [3.61, 12.21, 40.43], [5.73, 12.94, 39.13], [3.61, 12.21, 37.86], [1.48, 11.48, 36.57], [3.59, 12.2, 35.3], [1.48, 11.5, 33.98], [3.65, 12.23, 32.74], [6.41, 18.05, 42.92], [4.28, 17.32, 41.69], [6.41, 18.05, 40.43], [1.43, 18.78, 39.13], [6.41, 18.05, 37.86], [4.28, 17.32, 36.57], [6.41, 18.05, 35.25], [4.28, 17.3, 34.02], [6.45, 18.09, 32.71], [2.16, 16.59, 42.92], [0.03, 15.86, 41.69], [2.16, 16.59, 40.43], [4.28, 17.32, 39.13], [2.16, 16.59, 37.86], [0.03, 15.87, 36.57], [2.15, 16.6, 35.28], [0.01, 15.84, 34.0], [2.15, 16.58, 32.79], [5.12, 0.54, 42.92], [2.83, 21.69, 41.69], [5.12, 0.54, 40.43], [0.14, 1.27, 39.13], [5.12, 0.54, 37.86], [2.83, 21.7, 36.57], [5.13, 0.54, 35.29], [2.83, 21.71, 34.0], [5.11, 0.56, 32.79], [0.7, 20.96, 42.92], [5.68, 20.23, 41.69], [0.7, 20.96, 40.43], [2.83, 21.7, 39.13], [0.7, 20.97, 37.86], [5.69, 20.24, 36.57], [0.71, 20.96, 35.26], [5.68, 20.25, 34.01], [0.7, 20.93, 32.73], [3.56, 19.51, 42.92], [1.43, 18.77, 41.69], [3.56, 19.51, 40.43], [5.68, 20.24, 39.13], [3.56, 19.51, 37.86], [1.43, 18.78, 36.58], [3.56, 19.51, 35.29], [1.44, 18.77, 34.02], [3.57, 19.49, 32.78], [6.52, 3.46, 42.92], [4.39, 2.73, 41.69], [6.52, 3.46, 40.43], [1.54, 4.19, 39.13], [6.52, 3.46, 37.86], [4.4, 2.73, 36.58], [6.54, 3.46, 35.28], [4.42, 2.73, 34.07], [6.53, 3.45, 32.76], [2.27, 2.0, 42.92], [0.14, 1.27, 41.69], [2.27, 2.0, 40.43], [4.39, 2.73, 39.13], [2.27, 2.0, 37.86], [0.14, 1.27, 36.57], [2.27, 2.0, 35.31], [0.16, 1.28, 33.99], [2.35, 2.06, 32.8], [0.81, 6.37, 42.92], [5.79, 5.64, 41.69], [0.81, 6.38, 40.43], [2.94, 7.11, 39.13], [0.81, 6.38, 37.86], [5.8, 5.65, 36.57], [0.82, 6.4, 35.27], [5.8, 5.63, 34.01], [0.84, 6.37, 32.74], [3.67, 4.92, 42.92], [1.54, 4.18, 41.69], [3.66, 4.92, 40.43], [5.79, 5.65, 39.13], [3.66, 4.92, 37.86], [1.54, 4.19, 36.58], [3.68, 4.92, 35.32], [1.55, 4.19, 34.04], [3.67, 4.9, 32.83]], "relaxed_positions_A": [[2.87, 5.19, 7.48], [3.14, 7.92, 8.38], [3.39, 6.34, 8.41], [5.06, 6.26, 8.65], [5.39, 8.81, 9.01], [1.75, 3.68, 8.95], [0.52, 9.97, 9.25], [6.81, 4.49, 9.62], [2.73, 5.9, 9.93], [6.01, 5.82, 9.91], [0.78, 1.71, 10.14], [0.36, 0.18, 10.3], [6.7, 7.19, 10.41], [5.79, 0.22, 10.53], [1.84, 8.24, 10.6], [5.51, 2.8, 10.93], [5.0, 5.37, 11.17], [4.09, 9.21, 11.19], [3.35, 5.26, 11.31], [3.05, 3.68, 11.25], [4.75, 10.55, 11.77], [0.93, 10.63, 11.76], [4.06, 0.87, 12.33], [2.96, 6.24, 12.5], [1.94, 1.97, 12.68], [5.39, 7.4, 12.81], [5.78, 10.07, 12.99], [6.55, 2.96, 13.03], [0.34, 10.01, 13.2], [0.72, 8.47, 13.27], [6.49, 5.61, 14.06], [6.87, 4.06, 14.13], [0.76, 0.15, 14.33], [1.43, 4.02, 14.35], [1.82, 6.66, 14.56], [5.35, 1.15, 14.65], [4.26, 7.72, 14.94], [3.2, 2.25, 15.07], [6.24, 3.5, 15.56], [2.45, 3.55, 15.59], [4.22, 10.34, 16.0], [3.87, 8.79, 16.06], [3.14, 4.88, 16.13], [2.21, 8.69, 16.25], [5.37, 5.86, 16.53], [1.86, 0.39, 16.53], [1.43, 3.02, 16.8], [0.5, 6.83, 16.92], [6.87, 2.93, 17.0], [6.52, 1.38, 17.06], [1.19, 8.16, 17.46], [4.51, 8.21, 17.49], [0.44, 9.46, 17.99], [6.48, 4.0, 18.11], [5.39, 10.57, 18.4], [1.82, 5.06, 18.5], [2.21, 7.7, 18.71], [2.97, 0.62, 18.72], [3.87, 7.65, 18.93], [4.25, 6.1, 19.0], [2.92, 3.27, 19.76], [3.31, 1.72, 19.83], [4.21, 8.75, 20.03], [4.96, 1.67, 20.05], [5.35, 4.31, 20.25], [1.7, 9.75, 20.35], [0.69, 5.37, 20.64], [6.65, 10.85, 20.76], [2.67, 1.16, 21.26], [5.98, 1.21, 21.29], [0.65, 8.0, 21.7], [0.3, 6.44, 21.75], [6.67, 2.54, 21.83], [5.75, 6.35, 21.95], [1.8, 3.51, 22.22], [5.31, 8.99, 22.22], [4.96, 0.68, 22.5], [4.03, 4.49, 22.62], [3.3, 0.58, 22.7], [2.87, 9.97, 22.75], [4.73, 5.82, 23.16], [0.94, 5.87, 23.19], [3.97, 7.12, 23.69], [2.92, 1.66, 23.81], [1.82, 8.22, 24.1], [5.35, 2.71, 24.2], [5.74, 5.35, 24.4], [6.42, 9.22, 24.42], [0.3, 5.31, 24.62], [0.68, 3.76, 24.69], [6.46, 0.93, 25.44], [6.76, 10.28, 25.55], [0.64, 6.45, 25.69], [1.32, 10.24, 25.8], [1.78, 1.92, 25.91], [5.21, 7.27, 26.21], [4.25, 3.1, 26.41], [3.07, 8.47, 26.56], [6.12, 9.65, 26.96], [2.33, 9.8, 27.06], [3.96, 5.65, 27.69], [3.64, 4.1, 27.5], [3.07, 0.16, 27.6], [1.98, 4.04, 27.27], [5.29, 1.24, 27.89], [1.63, 6.66, 27.85], [1.31, 9.28, 28.29], [0.51, 2.12, 28.32], [6.74, 9.22, 28.45], [6.4, 7.66, 28.59], [0.75, 3.71, 28.36], [3.85, 3.29, 28.98], [6.67, 4.72, 28.12], [6.33, 10.39, 29.44], [5.67, 5.84, 30.0], [1.43, 0.38, 29.91], [1.5, 4.25, 29.75], [2.9, 3.64, 30.29], [2.6, 2.24, 31.06], [3.66, 4.8, 31.1], [2.78, 16.13, 7.48], [3.06, 18.86, 8.38], [3.31, 17.28, 8.41], [4.98, 17.2, 8.65], [5.31, 19.75, 9.01], [1.67, 14.62, 8.95], [0.43, 20.91, 9.25], [6.73, 15.43, 9.62], [2.64, 16.84, 9.93], [5.93, 16.77, 9.91], [0.7, 12.65, 10.14], [0.28, 11.12, 10.3], [6.62, 18.13, 10.41], [5.7, 11.16, 10.53], [1.76, 19.19, 10.6], [5.43, 13.74, 10.93], [4.92, 16.31, 11.17], [4.01, 20.16, 11.19], [3.27, 16.2, 11.31], [2.97, 14.62, 11.25], [4.67, 21.49, 11.77], [0.85, 21.57, 11.76], [3.98, 11.82, 12.33], [2.88, 17.18, 12.5], [1.86, 12.92, 12.68], [5.31, 18.34, 12.81], [5.7, 21.01, 12.99], [6.47, 13.9, 13.03], [0.26, 20.95, 13.2], [0.64, 19.41, 13.27], [6.41, 16.55, 14.06], [6.79, 15.01, 14.13], [0.67, 11.09, 14.33], [1.35, 14.96, 14.35], [1.74, 17.6, 14.56], [5.27, 12.09, 14.65], [4.17, 18.66, 14.94], [3.12, 13.19, 15.07], [6.15, 14.44, 15.56], [2.36, 14.49, 15.59], [4.13, 21.28, 16.0], [3.79, 19.73, 16.06], [3.06, 15.82, 16.13], [2.13, 19.63, 16.25], [5.29, 16.8, 16.53], [1.78, 11.33, 16.53], [1.34, 13.97, 16.8], [0.42, 17.78, 16.92], [6.79, 13.87, 17.0], [6.44, 12.32, 17.06], [1.11, 19.11, 17.46], [4.42, 19.16, 17.49], [0.35, 20.41, 17.99], [6.4, 14.94, 18.11], [5.31, 21.51, 18.4], [1.74, 16.0, 18.5], [2.13, 18.64, 18.71], [2.88, 11.57, 18.72], [3.79, 18.59, 18.93], [4.17, 17.05, 19.0], [2.84, 14.21, 19.76], [3.22, 12.66, 19.83], [4.12, 19.69, 20.03], [4.88, 12.62, 20.05], [5.27, 15.26, 20.25], [1.62, 20.69, 20.35], [0.61, 16.31, 20.64], [6.57, 21.79, 20.76], [2.58, 12.1, 21.26], [5.9, 12.15, 21.29], [0.57, 18.94, 21.7], [0.22, 17.39, 21.75], [6.59, 13.48, 21.83], [5.67, 17.29, 21.95], [1.72, 14.46, 22.22], [5.23, 19.93, 22.22], [4.88, 11.62, 22.5], [3.95, 15.43, 22.62], [3.22, 11.53, 22.7], [2.79, 20.92, 22.75], [4.65, 16.76, 23.16], [0.86, 16.81, 23.19], [3.89, 18.06, 23.69], [2.83, 12.6, 23.81], [1.74, 19.17, 24.1], [5.27, 13.66, 24.2], [5.66, 16.3, 24.4], [6.34, 20.16, 24.42], [0.22, 16.25, 24.62], [0.6, 14.7, 24.69], [6.38, 11.83, 25.5], [6.66, 21.26, 25.52], [0.55, 17.36, 25.72], [1.22, 21.19, 25.78], [1.72, 12.89, 25.97], [5.1, 18.29, 26.11], [4.18, 14.09, 26.29], [2.96, 19.41, 26.54], [5.96, 20.69, 26.91], [2.21, 20.73, 27.05], [4.07, 16.55, 27.7], [3.73, 14.99, 27.51], [3.03, 11.14, 27.55], [2.07, 14.92, 27.56], [5.3, 12.04, 27.85], [1.55, 17.56, 27.88], [1.15, 20.22, 28.25], [0.41, 13.1, 28.45], [6.57, 20.2, 28.38], [6.23, 18.65, 28.43], [1.03, 14.53, 28.82], [4.26, 14.09, 28.83], [0.14, 15.84, 29.0], [6.17, 21.35, 29.38], [5.42, 16.99, 29.92], [1.34, 11.4, 30.14], [2.07, 14.37, 30.1], [3.62, 13.98, 30.34], [3.66, 12.48, 30.95], [4.57, 15.02, 31.14], [5.05, 7.86, 42.91], [2.93, 7.12, 41.68], [5.05, 7.86, 40.42], [0.08, 8.59, 39.12], [5.05, 7.86, 37.85], [2.93, 7.14, 36.55], [5.06, 7.84, 35.23], [2.92, 7.12, 33.96], [5.04, 7.87, 32.72], [6.45, 10.77, 42.91], [4.33, 10.04, 41.68], [6.45, 10.77, 40.42], [1.48, 11.51, 39.12], [6.45, 10.78, 37.85], [4.33, 10.04, 36.55], [6.46, 10.75, 35.25], [4.34, 10.06, 33.94], [6.47, 10.8, 32.79], [2.2, 9.31, 42.91], [0.08, 8.58, 41.68], [2.2, 9.32, 40.42], [4.33, 10.05, 39.12], [2.2, 9.32, 37.85], [0.08, 8.58, 36.55], [2.2, 9.33, 35.22], [0.08, 8.58, 33.97], [2.23, 9.29, 32.69], [5.0, 15.15, 42.91], [2.87, 14.42, 41.68], [5.0, 15.15, 40.42], [0.02, 15.88, 39.12], [5.0, 15.15, 37.85], [2.86, 14.42, 36.57], [4.98, 15.15, 35.3], [2.84, 14.4, 34.01], [4.92, 15.11, 32.83], [0.75, 13.69, 42.91], [5.72, 12.96, 41.68], [0.75, 13.69, 40.42], [2.87, 14.42, 39.12], [0.75, 13.69, 37.85], [5.72, 12.96, 36.56], [0.73, 13.68, 35.25], [5.7, 12.98, 33.98], [0.71, 13.69, 32.75], [3.6, 12.23, 42.91], [1.47, 11.5, 41.68], [3.6, 12.23, 40.42], [5.73, 12.96, 39.12], [3.6, 12.23, 37.85], [1.48, 11.5, 36.55], [3.59, 12.22, 35.28], [1.49, 11.5, 33.95], [3.61, 12.25, 32.73], [6.4, 18.07, 42.91], [4.27, 17.34, 41.68], [6.4, 18.07, 40.42], [1.42, 18.8, 39.12], [6.4, 18.07, 37.85], [4.27, 17.34, 36.56], [6.38, 18.07, 35.24], [4.26, 17.34, 33.95], [6.4, 18.09, 32.75], [2.15, 16.61, 42.91], [0.02, 15.88, 41.68], [2.15, 16.61, 40.42], [4.27, 17.34, 39.12], [2.15, 16.61, 37.85], [0.02, 15.88, 36.55], [2.14, 16.62, 35.26], [-0.02, 15.88, 33.96], [2.1, 16.58, 32.78], [5.11, 0.56, 42.91], [2.82, 21.71, 41.68], [5.11, 0.56, 40.42], [0.13, 1.29, 39.12], [5.11, 0.56, 37.85], [2.83, 21.72, 36.55], [5.12, 0.55, 35.26], [2.84, 21.73, 33.93], [5.16, 0.61, 32.8], [0.7, 20.99, 42.91], [5.67, 20.26, 41.68], [0.69, 20.99, 40.42], [2.82, 21.72, 39.12], [0.69, 20.99, 37.85], [5.68, 20.25, 36.55], [0.71, 20.99, 35.24], [5.69, 20.26, 33.98], [0.71, 20.95, 32.75], [3.55, 19.53, 42.91], [1.42, 18.8, 41.68], [3.55, 19.53, 40.42], [5.67, 20.26, 39.12], [3.55, 19.53, 37.85], [1.42, 18.8, 36.55], [3.55, 19.53, 35.24], [1.41, 18.79, 33.98], [3.56, 19.53, 32.75], [6.51, 3.48, 42.91], [4.38, 2.75, 41.68], [6.51, 3.48, 40.42], [1.53, 4.21, 39.12], [6.51, 3.48, 37.85], [4.39, 2.75, 36.56], [6.52, 3.49, 35.22], [4.4, 2.77, 34.0], [6.53, 3.49, 32.65], [2.26, 2.02, 42.91], [0.13, 1.29, 41.68], [2.26, 2.02, 40.42], [4.38, 2.75, 39.12], [2.26, 2.02, 37.85], [0.14, 1.3, 36.55], [2.27, 2.02, 35.29], [0.17, 1.3, 33.94], [2.3, 2.08, 32.79], [0.8, 6.4, 42.91], [5.78, 5.67, 41.68], [0.8, 6.4, 40.42], [2.93, 7.13, 39.12], [0.8, 6.4, 37.85], [5.79, 5.67, 36.56], [0.81, 6.42, 35.24], [5.77, 5.67, 33.96], [0.79, 6.38, 32.73], [3.66, 4.94, 42.91], [1.53, 4.21, 41.68], [3.65, 4.94, 40.42], [5.78, 5.67, 39.12], [3.66, 4.94, 37.85], [1.53, 4.21, 36.56], [3.66, 4.95, 35.3], [1.55, 4.2, 33.98], [3.66, 4.94, 32.83]], "largest_force_eV_per_A": 0.059}, "notes_on_the_results": {"warnings": ["SrSiO₃'s bare levels, and so the dipole, are those of its partly filled plane, and may be far from a real surface's. So may the line-up, where the crystals hardly bond.", "The joined cell has rearranged, moving an atom of O in SrSiO₃ by 1.9 Å, and another search could end elsewhere."]}, "run_times": ["structure search with the learned potential PET-MAD and D3 (375 atoms): 1,084 s on 16 vCPUs (AMD EPYC).", "r²SCAN+rVV10 potentials and edges of a bulk crystal in our DFT code (30 atoms): 16 s on 16 vCPUs (AMD EPYC).", "HSE06 band edges of a bulk crystal in our DFT code (30 atoms): 9 s on 60 vCPUs (AMD EPYC).", "r²SCAN+rVV10 relaxation of a slab in our DFT code, 4 runs (135 to 375 atoms): 255 to 4,107 s each on 16 vCPUs (Intel Xeon).", "r²SCAN+rVV10 single point of a slab in our DFT code (375 atoms): 768 s on 60 vCPUs (Intel Xeon).", "r²SCAN+rVV10 single point of a slab in our DFT code, 2 runs (135 to 240 atoms): 78 to 733 s each on 16 vCPUs (Intel Xeon)."]}